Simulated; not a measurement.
{"material": "amorphous Al₄₁Si₃₃Mg₂₆ oxide", "family": "silicate, aluminate and oxynitride glasses", "design": {"Al": 41, "Mg": 26, "Sr": 0, "La": 0, "Y": 0, "Sc": 0, "Ta": 0, "Ti": 0, "nitrogen": 0}, "nominal_atomic_percent": {"Al": 16.17, "Si": 13.02, "Mg": 10.26, "O": 60.55}, "method": "One small cell of this glass, which a learned potential quenched from the melt. r²SCAN in the DFT code relaxed the atoms without spin, in a cell whose volume the potential had set, and HSE06 was run on the result. A gap lies between a cell's highest filled and lowest empty levels at Γ, so tail and defect states count. The formation energy is from the elements' crystals and O₂ and N₂ molecules, with no correction. The quench is many orders of magnitude faster than any real melt's, and the glass has no hydrogen or pores, so a deposited film may be denser or lighter. This composition may crystallise or unmix when it is really melted.", "check_against_measurements": "None of these values has been checked against measurements.", "atoms_in_the_cell": {"Al": 12, "Mg": 8, "O": 48, "Si": 11}, "shows_crystalline_order": false, "formation_energy_ev_per_atom": -2.994, "r2scan_gap_ev": 4.051, "hse06_gap_ev": 5.143, "relaxation": {"converged": true, "steps": 5, "energy_change_ev": -0.08, "largest_force_left_ev_per_angstrom": 0.044}, "structure_from_the_learned_potential": {"cubic_cell_side_angstrom": 10.014, "positions_angstrom": {"Al": [[9.919, 7.705, 6.462], [8.916, 9.855, 4.393], [3.755, 1.912, 7.577], [8.879, 1.572, 9.132], [8.097, 5.715, 4.467], [8.326, 3.886, 7.199], [3.139, 2.689, 0.877], [6.475, 4.826, 9.673], [4.4, 8.326, 1.186], [4.936, 8.848, 7.924], [7.197, 6.516, 7.124], [1.737, 0.41, 5.581]], "Mg": [[5.031, 7.243, 5.634], [7.747, 9.275, 1.368], [6.557, 1.464, 6.452], [5.339, 0.936, 9.689], [0.372, 3.617, 1.238], [1.99, 0.499, 9.166], [9.08, 2.626, 4.647], [0.438, 5.714, 8.648]], "O": [[8.951, 7.734, 0.83], [2.511, 0.635, 7.195], [7.904, 2.28, 7.82], [8.202, 4.186, 5.436], [6.561, 6.53, 4.031], [8.696, 2.495, 0.68], [1.171, 8.891, 9.686], [1.623, 1.874, 1.38], [3.493, 6.853, 1.017], [0.235, 3.06, 3.133], [4.28, 2.642, 2.131], [2.506, 3.202, 7.413], [0.548, 1.84, 8.708], [3.754, 7.743, 7.151], [7.573, 5.158, 8.232], [0.512, 1.963, 6.004], [3.039, 9.295, 4.98], [2.442, 5.977, 8.668], [5.208, 0.591, 7.628], [8.51, 6.777, 5.897], [0.156, 9.214, 5.568], [1.301, 6.701, 6.555], [6.31, 7.986, 7.248], [5.054, 3.01, 6.819], [6.782, 2.817, 2.801], [7.336, 5.602, 0.929], [3.807, 9.527, 2.333], [8.687, 9.859, 9.519], [6.258, 3.136, 0.102], [9.859, 0.491, 3.045], [8.978, 5.937, 2.961], [3.592, 1.777, 9.448], [4.977, 1.194, 4.2], [5.959, 5.528, 6.275], [4.956, 3.867, 4.412], [5.32, 8.667, 4.288], [2.123, 1.335, 4.037], [7.936, 1.07, 5.12], [4.861, 5.357, 9.362], [6.082, 8.095, 1.795], [9.426, 7.562, 8.215], [7.891, 8.801, 3.406], [3.534, 5.385, 6.122], [2.622, 4.329, 0.598], [0.032, 4.083, 7.582], [9.937, 5.356, 0.5], [6.692, 0.839, 1.07], [4.669, 9.053, 9.635]], "Si": [[3.416, 5.631, 10.006], [4.091, 9.807, 3.895], [5.221, 2.62, 3.401], [4.852, 4.377, 5.958], [1.019, 1.628, 2.92], [6.489, 7.977, 3.354], [9.66, 8.528, 9.538], [2.773, 6.459, 7.12], [8.78, 6.126, 1.36], [0.99, 2.726, 7.357], [7.14, 2.39, 1.248]]}}, "structure_relaxed_by_dft": {"cubic_cell_side_angstrom": 10.014, "positions_angstrom": {"Al": [[9.925, 7.722, 6.445], [8.906, 9.866, 4.388], [3.759, 1.918, 7.593], [8.888, 1.594, 9.144], [8.089, 5.702, 4.459], [8.334, 3.896, 7.205], [3.12, 2.675, 0.879], [6.465, 4.819, 9.671], [4.406, 8.297, 1.187], [4.944, 8.843, 7.924], [7.215, 6.527, 7.13], [1.75, 0.424, 5.58]], "Mg": [[5.056, 7.223, 5.619], [7.793, 9.306, 1.428], [6.59, 1.451, 6.488], [5.333, 0.912, 9.718], [0.373, 3.635, 1.267], [1.987, 0.486, 9.129], [9.101, 2.619, 4.684], [0.445, 5.735, 8.642]], "O": [[8.964, 7.745, 0.828], [2.543, 0.633, 7.192], [7.917, 2.293, 7.823], [8.198, 4.178, 5.439], [6.548, 6.525, 4.053], [8.688, 2.505, 0.692], [1.158, 8.877, 9.623], [1.596, 1.891, 1.386], [3.501, 6.824, 1.023], [0.201, 3.054, 3.141], [4.281, 2.667, 2.114], [2.513, 3.213, 7.455], [0.556, 1.852, 8.711], [3.787, 7.717, 7.137], [7.578, 5.163, 8.232], [0.529, 1.983, 6.018], [3.038, 9.301, 4.978], [2.449, 5.988, 8.663], [5.223, 0.593, 7.648], [8.526, 6.768, 5.885], [0.152, 9.234, 5.566], [1.305, 6.713, 6.575], [6.332, 7.998, 7.238], [5.054, 3.015, 6.836], [6.78, 2.817, 2.799], [7.322, 5.628, 0.913], [3.81, 9.508, 2.316], [8.682, 9.873, 9.522], [6.257, 3.131, 0.103], [9.801, 0.503, 3.005], [8.963, 5.924, 2.945], [3.583, 1.745, 9.463], [4.952, 1.201, 4.173], [5.963, 5.526, 6.289], [4.975, 3.864, 4.421], [5.315, 8.668, 4.285], [2.08, 1.308, 4.015], [7.937, 1.075, 5.129], [4.856, 5.339, 9.33], [6.095, 8.086, 1.808], [9.387, 7.562, 8.202], [7.889, 8.774, 3.439], [3.533, 5.375, 6.109], [2.608, 4.313, 0.57], [0.036, 4.109, 7.584], [9.924, 5.357, 0.484], [6.698, 0.838, 1.083], [4.686, 9.026, 9.636]], "Si": [[3.415, 5.612, 10.0], [4.079, 9.805, 3.878], [5.214, 2.625, 3.386], [4.858, 4.374, 5.965], [0.976, 1.629, 2.908], [6.483, 7.974, 3.367], [9.645, 8.539, 9.52], [2.789, 6.449, 7.116], [8.78, 6.13, 1.345], [0.995, 2.752, 7.366], [7.133, 2.387, 1.251]]}}, "run_times": ["a learned potential's quench at 7 K/ps in LAMMPS, 4 melts to a run, 4 runs (398 to 403 atoms): 3,753 to 3,790 s each on 4 vCPUs (AMD EPYC).", "a learned potential's quench of 6 small cells in LAMMPS (76 atoms): 193 s on 4 vCPUs (AMD EPYC).", "r²SCAN relaxation, 6 runs (76 to 81 atoms): 13 to 45 s each on 16 vCPUs (AMD EPYC, Intel Xeon).", "r²SCAN single point, 6 runs (76 to 81 atoms): 7 to 9 s each on 16 vCPUs (AMD EPYC, Intel Xeon).", "HSE06 single point, 6 runs (76 to 81 atoms): 14 to 34 s each on 16 vCPUs (AMD EPYC, Intel Xeon)."]}